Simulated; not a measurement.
{"formula": "Ba2NpO2N2", "space_group": "I4/mmm", "property": "magnetic ordering temperature, exchange couplings and magnons", "method": {"name": "r²SCAN fit to collinear orders' energies, with a classical Monte Carlo", "program": "The DFT code and UppASD 6.0.2", "known_error": "Our tests had too few crystals with such spins to give its error."}, "notes": ["The couplings are from the energies of collinear orders, with the relaxed crystal held. 14 runs were made, in cells of up to 28 atoms. The k-meshes have 18 to 36 points.", "The Curie–Weiss temperature is much rougher than an ordering temperature, and can have the wrong sign where couplings compete.", "With the same couplings, quantum spins S would have mean-field and Curie–Weiss temperatures (S + 1)/S times as large as these classical ones.", "The remaining notes are on the crystal's structure and ground state.", "A partly filled 5f shell has several states in r²SCAN, and a calculation can end in one that is up to 0.1 eV per atom above the lowest, with another gap and another ranking of the magnetic orders.", "The ground state's moments on neptunium are the spins alone, without the orbital moments that spin–orbit coupling brings. The real moments on neptunium, and their order, may be quite different, or they may vanish.", "r²SCAN puts the filled 5f levels of neptunium too high and the empty ones too low, so the real gap may be much wider than r²SCAN's.", "With spin–orbit coupling a gap in r²SCAN is usually too narrow, so it needn't be nearer the real one than the gap without.", "r²SCAN can choose the wrong magnetic order, or give one to a crystal that really has none."], "caution": "Some of these results are doubtful; see the notes after them.", "values": {"neel_temperature_K": null}, "structure": {"cell": {"a": 4.241, "c": 13.815}, "sites": [["Ba", "4e", 0, 0, 0.352], ["Np", "2a", 0, 0, 0], ["O", "4e", 0, 0, 0.1575], ["N", "4c", 0, 0.5, 0]], "relaxed_in": "r²SCAN", "starting_structure": "a guess, made by putting other elements into another crystal's structure, and relaxing or resizing it with learned potentials"}, "ground_state": {"method": "r²SCAN", "program": "dft", "energy_above_hull_meV_per_atom": 0, "magnetic_order": "antiferromagnetic"}, "notes_on_the_results": {"notes": ["Because of the f moments of Np, none of the figures below is given as a value.", "They are fitted to E = −Σ J e·e over pairs of unit vectors, so a positive J favours parallel spins. There are 4 couplings, out to 8.5 Å, which take in those of longer bonds. Of the couplings, 1 is too small to tell from none, and taken as none. The fit misses the energies by 0.05 meV per spin, where those energies span 54 meV per spin. The spins are Np 1.0 μB, by the orders' net moments. Spin–orbit coupling is left out, and the functional describes the f moments of Np badly, so what follows may be far from the truth.", "The chief couplings in meV, each with the first atom's number of such neighbours and how their spins lie: Np–Np −13.6 (4 at 4.24 Å, opposed), +0.38 (4 at 6.00 Å, parallel), +1.1 (4 at 8.48 Å, parallel).", "All of one atom's couplings add up to: Np +60.2 meV. In such a sum each counts as positive where it favours this order. In the model, parallel spins lie 54 meV per spin above this order, with the structure held.", "In the model this order is stable against every small turn, so no spiral, canting or other order lies lower.", "In a classical Monte Carlo (UppASD) it orders at 110 K, against 233 K in mean field. In one direction its order has next to no stiffness, since its layers or chains are hardly coupled or since couplings cancel, and a lone layer or chain of such spins never quite orders. So the Monte Carlo's figure is only an estimate: the temperature at which the order spreads across the finite sample that was simulated, or across one of its layers. Whether and where the real crystal orders would depend on its anisotropy and on quantum fluctuations, which are left out. The Curie–Weiss temperature is −188 K for these classical spins.", "Magnons, by UppASD's linear spin-wave theory without anisotropy: their band is 129 meV wide, and long waves travel at 58 km/s in the fastest direction. The long waves' speed in the slowest direction couldn't be settled."]}, "run_times": {"this_property": ["r²SCAN single point, 10 runs (spin-polarised): from 28 s (14 atoms, 36 k-points) to 2.3 min (28 atoms, 24 k-points) on 4 vCPUs (Intel Xeon), summing to 12 min.", "r²SCAN single point, 4 runs (28 atoms, spin-polarised): from 26 s to 36 s (both of those: 18 k-points) on 16 vCPUs (Intel Xeon), summing to 2.1 min.", "UppASD, classical Heisenberg Monte Carlo temperature scan with the model's ground state and spin waves (2 spins and 12 couplings per cell, supercells of some thousands of spins): 29 s on 16 vCPUs (AMD EPYC).", "Together these used 87 vCPU-minutes."]}}